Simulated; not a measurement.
{"formula": "Au2B2SeS3", "space_group": "C2", "property": "surface energy and band edges", "of": {"face": "(1 0 0)", "termination": "S, with B at 1.23 Å beneath it as cut"}, "method": {"name": "r²SCAN on a slab", "program": "dft"}, "notes": ["The cut isn't flat, but goes round some atoms.", "The cut breaks 6.7 Au–S (2.81 Å) and 6.7 B–S (1.93 Å) bonds per nm², for the two new faces together.", "The slab is bare and stoichiometric. A learned potential (PET-OMat) chose its cut and starting positions, from which r²SCAN relaxed it, with its middle held.", "The values leave out spin–orbit coupling.", "The remaining notes are on the crystal's structure and ground state.", "The gap in r²SCAN is typically 20 to 30% too narrow, by our tests.", "With spin–orbit coupling a gap in r²SCAN is usually too narrow, so it needn't be nearer the real one than the gap without."], "caution": "Some of these results are doubtful; see the notes after them.", "values": {"surface_energy_J_per_m2": null, "ionisation_energy_eV": null, "electron_affinity_eV": null}, "structure": {"cell": {"a": 10.581, "b": 5.369, "c": 5.576, "beta": 122.32}, "sites": [["Au", "4c", 0.1214, 0, 0.8038], ["B", "4c", 0.1324, 0.5211, 0.3888], ["Se", "2a", 0, 0.7155, 0], ["S", "2b", 0, 0.3689, 0.5], ["S", "4c", 0.2295, 0.2528, 0.3184]], "relaxed_in": "r²SCAN", "starting_structure": "a guess, made by putting other elements into a known structure and scaling its cell", "slab": {"atoms": 24, "thickness_A": 13.4, "surface_cell": {"a": 5.37, "b": 5.58, "gamma": 90.0}}}, "ground_state": {"method": "r²SCAN", "program": "dft", "energy_above_hull_meV_per_atom": 252, "magnetic_order": "none"}, "notes_on_the_results": {"notes": ["More than 3.5 Å below the face, neighbouring atoms move 0.8 Å against each other as the slab relaxes, so it may no longer be a piece of this crystal. So its figures are unreliable, and none is given as a value.", "The remaining notes are on the crystal's structure and ground state.", "The crystal's relaxation moved far from the starting structure.", "Started from a learned potential's guess instead, DFT relaxes the crystal into another form, with space group C2 and 16.65 Å³ per atom, which is 5 meV per atom lower, and which the energy above the hull doesn't count."], "on_the_method": {"known_error": "None applies, since it gives no value."}}, "run_times": {"this_property": ["The learned potential PET-OMat, first guess at the structure, which DFT may not use (8 atoms): 13 s on 4 vCPUs (AMD EPYC).", "The learned potential PET-OMat, screening and relaxations of candidate slabs, 5 runs (at most 128 atoms): from 91 s (1 face) to 4.8 min (14 faces) on 16 vCPUs, summing to 14 min.", "r²SCAN single point, 18 runs: from 27 s (16 atoms, 156 k-points) to 7.6 min (96 atoms, 30 k-points, cell with vacuum) on 16 vCPUs (Intel Xeon), summing to 40 min.", "r²SCAN single point, 7 runs: from 17 s (8 atoms, 112 k-points) to 49 s (24 atoms, 16 k-points, cell with vacuum) on 4 vCPUs (Intel Xeon), summing to 3.4 min.", "r²SCAN relaxation in a fixed cell, 5 runs (cell with vacuum): from 19 s (24 atoms, 9 k-points, 7 steps) to 6.2 min (96 atoms, 10 k-points, 12 steps) on 16 vCPUs (Intel Xeon), summing to 11 min.", "r²SCAN single point with band energies, 2 runs (cell with vacuum): 2.9 min (80 atoms, 8 k-points, bands at 22 k-points) and 5.0 min (96 atoms, 12 k-points, bands at 13 k-points) on 16 vCPUs (Intel Xeon).", "r²SCAN single point with band energies, 2 runs (8 atoms, bands at 1 k-point): 11 s (75 k-points) and 13 s (60 k-points) on 4 vCPUs (Intel Xeon).", "HSE06 single point with band energies (8 atoms, 75 k-points, bands at 4 k-points): 21 s on 16 vCPUs (Intel Xeon).", "Together these used 20 vCPU-hours.", "These runs were for 7 cuts of its faces together."]}}